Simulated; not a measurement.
{"material": "P4₂/mmc PtS(110) on Fd-3m CoCr₂O₄(111)", "family": "junctions of semiconductors and insulators", "design": {"substrate": "CoCr2O4", "film": "PtS", "fit": 1}, "method": "One abrupt interface between two stoichiometric slabs in vacuum, at 0 K, with the film strained to the substrate. Indices are on the axes of each space group's standard setting. Each crystal was relaxed beforehand in r²SCAN+rVV10 in VASP. The learned potential PET-MAD ranked its faces and endings, and with D3 chose the arrangement, and but for magnetic metals and some other magnets set the film's thinning and inner displacements and each slab's far face, which DFT holds as they are. r²SCAN+rVV10 in our DFT code (PAW, 480 eV, dipole correction) relaxed up to 6 Å on each side of the interface, and the same atoms of each slab alone, for up to three pairs of endings. The values are those of the pair with the highest work of separation less the cost of its two cuts, which is the potential's less what the bare slabs gain in DFT. Band edges are those of the unstrained bulk crystals in HSE06, plus any spin–orbit shift from r²SCAN in VASP, lined up by the atoms' potentials in each slab's middle, and followed to the interface along any field there.", "check_against_measurements": {"summary": "The valence offsets were compared with published measurements on 103 pairs, whatever face was measured, and the conduction offsets on 40, many of them derived from measured gaps. They were 0.91 and 0.93 eV off (root mean square). Half of the valence offsets were within 0.38 eV, but 19 missed by over 1 eV, and the worst by 3.9 eV. Sorted afterwards, those with a face that is said to be made neutral by a partly filled plane, or with a warning of a field, did no better than predicting no change, and those with a gap of over 6 eV were about 1.2 eV off. The work and the dipole are unchecked. About a fifth of the library was added after this comparison: most of its magnets, ordered alloys and semimetals, every crystal of over 24 atoms, and those with Pr, Nd or a noble gas.", "properties": {"valence offset": {"bar": "missed, with a mean error in a change of 0.92 eV, against a bar of 0.35 and 1.76 for predicting no change", "least_change_taken_as_resolved": "0.95 eV"}, "conduction offset": {"bar": "missed, with a mean error in a change of 0.70 eV, against a bar of 0.35 and 1.42 for predicting no change", "least_change_taken_as_resolved": "0.95 eV"}}}, "known_limit": "Our DFT code often warns that a k-mesh, which is shifted off Γ, lacks the crystal's symmetry. For 107 bulk crystals with that warning, the HSE06 gaps were within 0.1 eV of VASP's. Its effect on the slabs is untested.", "warnings": ["HSE06 can miss a magnet's gap by over 1 eV. It makes those of iron(III)'s and chromium(III)'s oxides too wide, and those of manganese(II)'s compounds too narrow.", "Nothing tests how far the two crystals would react in time, or whether this interface could be grown. Other faces, endings or oxygen contents can give very different values."], "caution": "Some of these results are doubtful; see the notes after them.", "substrate": {"formula": "CoCr2O4", "space_group": "Fd-3m", "lattice_lengths_A": [8.302, 8.302, 8.302], "face": "(111)", "cells_in_the_ending": 2, "outer_planes_before_relaxing": "O, Cr at 1.3 Å, Co₂ at 1.8 Å, O₇ at 2.5 Å", "on_the_relaxed_bare_face": "each element's outermost atom lies at a depth of 0.0 Å for O, 1.1 Å for Cr and 1.2 Å for Co", "hse06_gap_eV": 3.85, "r2scan_rvv10_gap_without_spin_orbit_coupling_eV": 1.65, "spin_orbit_coupling_included": false, "bare_ionisation_energy_eV": 6.65, "bare_electron_affinity_eV": 2.79}, "film": {"formula": "PtS", "space_group": "P4_2/mmc", "lattice_lengths_A": [3.476, 3.476, 6.121], "face": "(110)", "cells_in_the_ending": 1, "outer_planes_before_relaxing": "Pt, S₂ at 1.2 Å, Pt₂ at 2.5 Å (the cut goes through a plane of Pt₂, and leaves it partly filled, with Pt)", "on_the_relaxed_bare_face": "each element's outermost atom lies at a depth of 0.0 Å for S and 0.1 Å for Pt", "note": "The lattice lengths are the unstrained crystal's, and the bare levels the strained film's.", "hse06_gap_eV": 1.57, "r2scan_rvv10_gap_without_spin_orbit_coupling_eV": 0.8, "spin_orbit_coupling_included": true, "bare_ionisation_energy_eV": 6.27, "bare_electron_affinity_eV": 4.7}, "fit": "2 cells of PtS(110) on 2 of CoCr₂O₄(111), with [001] along [10-1], in 59.7 Å² and 184 atoms; the film is strained by +3.4% and −4.1% in the plane and +1.1% along its normal", "values": {"valence_offset_eV": 0.8, "conduction_offset_eV": -1.48, "work_of_separation_J_per_m2": 1.5, "shortest_distance_across_A": 2.08, "interface_dipole_eV": 0.43, "alignment": "straddling (type I), with the lower conduction edge in PtS and the higher valence edge in PtS"}, "standard_errors": {}, "definitions": {"valence_offset_eV": "The film's valence edge less the substrate's.", "conduction_offset_eV": "The film's conduction edge less the substrate's.", "work_of_separation_J_per_m2": "The energy to part the interface into two relaxed slabs, with the film still strained.", "shortest_distance_across_A": "The shortest distance between an atom of the substrate and one of the film.", "interface_dipole_eV": "How far joining raises the film's levels against the substrate's, from where a common vacuum level puts them."}, "search": ["the learned potential PET-MAD, with D3's dispersion, relaxed 32 placings of 2 pairs of endings, and has a work of separation of 1.26 J/m² for this one", "CoCr₂O₄(111) is made neutral by a partly filled outer plane, and ends, before relaxing and in 2 cells of its face, in O, Cr at 1.3 Å, Co₂ at 1.8 Å, O₇ at 2.5 Å", "PtS ends, before relaxing and in one cell of its face, in Pt, S₂ at 1.2 Å, Pt₂ at 2.5 Å (the cut goes through a plane of Pt₂, and leaves it partly filled, with Pt)", "the potential has no spin, and was given Zn in place of Co and Ga in place of Cr"], "other_endings": ["in the same DFT with CoCr₂O₄ ending in O, Co at 0.7 Å, Cr at 1.3 Å, Co at 1.8 Å, which ranks 0.16 J/m² behind: valence offset +0.82 eV, conduction offset −1.47 eV, dipole +0.44 eV and work of separation 1.34 J/m², with a bare ionisation energy of 6.65 eV for CoCr₂O₄ and Pt–O nearest across (its joined cell's furthest atom, of Co, moved 2.35 Å; less sure, for states deep in a bare slab's gap, a rearranged joined cell and a rearranged bare slab)"], "bonding": "shortest distance across 2.08 Å (Pt–O, the film's atom first); contacts within 1.17 times their covalent radii and 0.7 Å of both atoms' shortest: Pt–O 3.4 per nm² at 2.08–2.16 Å, S–Cr 1.7 per nm² at 2.30 Å, S–Co 5.0 per nm² at 2.33–2.55 Å, Pt–Cr 1.7 per nm² at 2.66 Å", "magnetism": ["bulk CoCr₂O₄ is ferrimagnetic, with 2.6 µB on Co (opposed) and 2.8 µB on Cr and 3.0 µB for each formula unit, which came lowest from 7 collinear starts in VASP's r²SCAN before it was relaxed, by 5 meV for each magnetic atom; longer and non-collinear orders weren't tried, and the real crystal's may differ", "in our DFT code's spheres, which differ from VASP's, its magnetic atoms nearest the interface have 2.3 to 2.4 µB on Co and 2.3 µB on Cr, against 2.3 µB on Co and 2.2 µB on Cr at the bare face; inside the slab they have 2.4 µB on Cr and 2.4 µB on Co", "with spins started as in the bulk, the joined cell has 48.0 µB, and its parts 48.0"], "moments_of_the_structures_atoms_bohr_magnetons": [-0.13, 2.17, -2.28, -2.3, -0.05, -0.05, -0.06, -0.05, -0.09, 0.02, 0.04, 2.38, 2.33, 2.3, 2.31, 2.32, 2.37, -0.03, 0.0, -0.02, -0.04, -0.03, -0.04, -0.05, -0.04, -2.39, -2.37, 2.38, 2.4, -2.38, -2.38, -0.03, -0.03, -0.03, -0.04, -0.03, -0.04, -0.03, -0.04, 2.41, 2.41, 2.41, 2.41, 2.41, 2.41, -0.03, -0.03, -0.03, -0.03, -0.03, -0.03, -0.03, -0.03, -2.38, -2.38, 2.41, 2.41, -2.38, -2.38, -0.03, -0.03, -0.03, -0.03, -0.03, -0.03, -0.03, -0.03, 2.41, 2.41, 2.41, 2.41, 2.42, 2.41, -0.03, -0.03, -0.04, -0.04, -0.03, -0.03, -0.03, -0.03, -2.38, -2.38, 2.42, 2.37, -2.38, -2.38, -0.04, -0.04, -0.04, -0.05, -0.03, -0.03, -0.02, -0.04, 2.3, 2.34, 2.31, 2.35, 2.39, 2.39, 0.02, 0.03, -0.07, -0.07, -0.05, -0.05, -0.02, -2.31, -2.35, 2.33, -0.09, 0.0, 0.0, 0.0, 0.0, 0.0, 0.0, 0.0, -0.0, -0.0, -0.0, 0.0, -0.0, -0.0, 0.0, 0.0, -0.0, -0.0, -0.0, 0.0, -0.0, -0.0, -0.0, -0.0, -0.0, -0.0, -0.0, 0.0, -0.0, -0.0, -0.01, 0.0, -0.01, -0.01, -0.02, -0.01, -0.03, 0.0, 0.0, 0.0, 0.0, 0.0, 0.0, 0.0, 0.0, -0.0, 0.0, 0.0, -0.0, -0.0, 0.0, 0.0, 0.0, -0.0, -0.0, 0.0, -0.0, -0.0, -0.0, -0.0, -0.0, -0.0, -0.0, -0.0, -0.0, -0.0, 0.0, 0.01, 0.0, -0.0, -0.02, -0.02, -0.01], "structure": {"cell_A": [[5.871, 0.0, 0.0], [0.0, 10.168, 0.0], [0.0, 0.0, 56.0]], "symbols": "O Cr Co Co O O O O O O O Cr Cr Cr Cr Cr Cr O O O O O O O O Co Co Cr Cr Co Co O O O O O O O O Cr Cr Cr Cr Cr Cr O O O O O O O O Co Co Cr Cr Co Co O O O O O O O O Cr Cr Cr Cr Cr Cr O O O O O O O O Co Co Cr Cr Co Co O O O O O O O O Cr Cr Cr Cr Cr Cr O O O O O O O Co Co Cr O Pt S S Pt Pt S S Pt Pt S S Pt Pt S S Pt Pt S S Pt Pt S S Pt Pt S S Pt Pt S S Pt Pt S S Pt Pt S S Pt Pt S S Pt Pt S S Pt Pt S S Pt Pt S S Pt Pt S S Pt Pt S S Pt Pt S S Pt Pt S S Pt", "substrate_atoms": 112, "positions_from_the_learned_potential_A": [[2.18, 3.09, 7.01], [2.87, 2.0, 8.24], [1.74, 4.46, 8.23], [5.84, 0.05, 9.05], [4.24, 1.07, 9.17], [1.62, 0.98, 9.32], [2.97, 3.37, 9.59], [1.3, 5.91, 9.34], [0.02, 8.4, 9.41], [0.11, 3.47, 9.58], [3.04, 8.53, 9.48], [1.52, 2.58, 10.64], [4.47, 2.66, 10.52], [0.23, 5.07, 10.65], [4.49, 7.84, 10.55], [1.55, 7.59, 10.22], [2.91, 0.01, 10.49], [3.0, 1.67, 11.54], [5.84, 6.78, 11.46], [4.62, 4.23, 11.71], [1.42, 4.16, 11.83], [0.02, 1.86, 11.67], [1.61, 9.26, 11.64], [4.29, 9.35, 11.71], [2.98, 6.97, 11.58], [3.03, 5.17, 12.33], [0.06, 0.01, 12.36], [0.01, 3.39, 12.97], [2.9, 8.48, 12.89], [5.87, 6.78, 13.48], [2.94, 1.68, 13.51], [1.34, 2.62, 14.19], [4.53, 2.62, 14.19], [0.0, 4.94, 14.19], [4.27, 7.7, 14.19], [1.6, 7.7, 14.19], [2.94, 10.02, 14.19], [2.94, 5.08, 14.29], [0.0, 0.0, 14.29], [4.4, 4.24, 15.33], [1.47, 4.24, 15.33], [2.94, 6.78, 15.33], [1.47, 9.32, 15.33], [4.4, 9.32, 15.33], [0.0, 1.69, 15.33], [0.0, 3.39, 16.37], [2.94, 8.47, 16.37], [1.6, 5.86, 16.48], [4.27, 5.86, 16.48], [2.94, 3.54, 16.48], [4.53, 0.77, 16.48], [1.34, 0.77, 16.48], [0.0, 8.62, 16.48], [0.0, 6.78, 17.13], [2.94, 1.69, 17.13], [2.94, 5.08, 17.73], [0.0, 0.0, 17.73], [2.94, 8.47, 18.33], [0.0, 3.39, 18.33], [4.27, 4.31, 18.98], [1.6, 4.31, 18.98], [2.94, 6.63, 18.98], [1.34, 9.4, 18.98], [4.53, 9.4, 18.98], [0.0, 1.55, 18.98], [0.0, 6.78, 19.09], [2.94, 1.69, 19.09], [1.47, 5.93, 20.13], [4.4, 5.93, 20.13], [0.0, 8.47, 20.13], [4.4, 0.85, 20.13], [1.47, 0.85, 20.13], [2.94, 3.39, 20.13], [2.94, 5.08, 21.17], [0.0, 0.0, 21.17], [4.53, 7.55, 21.27], [1.34, 7.55, 21.27], [0.0, 5.23, 21.27], [1.6, 2.47, 21.27], [4.27, 2.47, 21.27], [2.94, 0.15, 21.27], [2.93, 8.48, 21.93], [0.0, 3.38, 21.94], [5.85, 6.78, 22.54], [2.94, 1.71, 22.49], [0.08, 10.1, 23.12], [3.03, 5.06, 23.12], [1.36, 5.92, 23.75], [4.58, 6.04, 23.92], [0.07, 8.28, 23.82], [4.36, 0.94, 23.63], [1.66, 0.86, 23.76], [2.95, 3.23, 23.77], [2.92, 8.45, 23.95], [0.04, 3.37, 23.9], [4.52, 7.65, 25.19], [1.58, 7.47, 24.83], [3.13, 0.02, 24.78], [1.52, 2.45, 24.97], [4.44, 2.5, 24.85], [0.06, 5.05, 24.96], [0.22, 6.89, 26.09], [3.0, 1.61, 25.85], [4.31, 9.33, 25.93], [2.93, 6.89, 26.16], [4.55, 4.17, 26.05], [1.31, 4.11, 26.12], [0.03, 1.78, 26.02], [4.8, 0.41, 27.26], [2.92, 4.99, 26.71], [5.69, 3.21, 27.25], [4.46, 2.05, 28.17], [5.07, 2.64, 48.99], [0.47, 9.54, 48.94], [3.39, 9.18, 48.94], [4.73, 0.41, 47.61], [1.82, 3.06, 47.63], [0.3, 1.77, 46.35], [3.2, 1.68, 46.38], [4.66, 2.99, 45.14], [1.72, 0.45, 45.13], [0.25, 9.34, 43.9], [3.18, 9.34, 43.9], [4.65, 0.44, 42.66], [1.72, 2.99, 42.65], [0.25, 1.71, 41.41], [3.18, 1.72, 41.41], [4.65, 2.99, 40.17], [1.72, 0.45, 40.17], [0.25, 9.34, 38.93], [3.18, 9.34, 38.93], [4.65, 0.44, 37.69], [1.72, 2.99, 37.68], [0.25, 1.71, 36.44], [3.18, 1.72, 36.44], [4.65, 2.99, 35.2], [1.72, 0.45, 35.2], [0.25, 9.34, 33.96], [3.18, 9.34, 33.96], [4.66, 0.4, 32.72], [1.73, 2.91, 32.79], [0.32, 1.6, 31.53], [3.22, 1.71, 31.51], [4.84, 3.08, 30.51], [1.77, 0.38, 30.09], [0.29, 9.28, 28.8], [3.13, 9.22, 28.76], [2.58, 2.67, 28.76], [5.07, 7.73, 48.99], [0.47, 4.45, 48.94], [3.39, 4.1, 48.94], [4.73, 5.5, 47.61], [1.82, 8.15, 47.63], [0.3, 6.85, 46.35], [3.2, 6.76, 46.38], [4.66, 8.08, 45.14], [1.72, 5.53, 45.13], [0.25, 4.26, 43.9], [3.18, 4.26, 43.9], [4.65, 5.53, 42.66], [1.72, 8.07, 42.65], [0.25, 6.8, 41.41], [3.18, 6.8, 41.41], [4.65, 8.07, 40.17], [1.72, 5.53, 40.17], [0.25, 4.26, 38.93], [3.18, 4.26, 38.93], [4.65, 5.53, 37.69], [1.72, 8.07, 37.68], [0.25, 6.8, 36.44], [3.18, 6.8, 36.44], [4.65, 8.07, 35.2], [1.72, 5.53, 35.2], [0.25, 4.26, 33.96], [3.18, 4.26, 33.96], [4.66, 5.52, 32.66], [1.71, 8.12, 32.69], [0.25, 6.84, 31.42], [3.23, 6.93, 31.47], [4.66, 8.11, 30.11], [1.83, 5.69, 30.18], [0.7, 3.9, 29.26], [3.57, 4.69, 29.09], [1.65, 7.97, 27.56]], "relaxed_positions_A": [[2.18, 3.09, 7.01], [2.87, 2.0, 8.24], [1.74, 4.46, 8.23], [5.84, 0.05, 9.05], [4.24, 1.07, 9.17], [1.62, 0.98, 9.32], [2.97, 3.37, 9.59], [1.3, 5.91, 9.34], [0.02, 8.4, 9.41], [0.11, 3.47, 9.58], [3.04, 8.53, 9.48], [1.52, 2.58, 10.64], [4.47, 2.66, 10.52], [0.23, 5.07, 10.65], [4.49, 7.84, 10.55], [1.55, 7.59, 10.22], [2.91, 0.01, 10.49], [3.0, 1.67, 11.54], [5.84, 6.78, 11.46], [4.62, 4.23, 11.71], [1.42, 4.16, 11.83], [0.02, 1.86, 11.67], [1.61, 9.26, 11.64], [4.29, 9.35, 11.71], [2.98, 6.97, 11.58], [3.03, 5.17, 12.33], [0.06, 0.01, 12.36], [0.01, 3.39, 12.97], [2.9, 8.48, 12.89], [5.87, 6.78, 13.48], [2.94, 1.68, 13.51], [1.34, 2.62, 14.19], [4.53, 2.62, 14.19], [0.0, 4.94, 14.19], [4.27, 7.7, 14.19], [1.6, 7.7, 14.19], [2.94, 10.02, 14.19], [2.94, 5.08, 14.29], [0.0, 0.0, 14.29], [4.4, 4.24, 15.33], [1.47, 4.24, 15.33], [2.94, 6.78, 15.33], [1.47, 9.32, 15.33], [4.4, 9.32, 15.33], [0.0, 1.69, 15.33], [0.0, 3.39, 16.37], [2.94, 8.47, 16.37], [1.6, 5.86, 16.48], [4.27, 5.86, 16.48], [2.94, 3.54, 16.48], [4.53, 0.77, 16.48], [1.34, 0.77, 16.48], [0.0, 8.62, 16.48], [0.0, 6.78, 17.13], [2.94, 1.69, 17.13], [2.94, 5.08, 17.73], [0.0, 0.0, 17.73], [2.94, 8.47, 18.33], [0.0, 3.39, 18.33], [4.27, 4.31, 18.98], [1.6, 4.31, 18.98], [2.94, 6.63, 18.98], [1.34, 9.4, 18.98], [4.53, 9.4, 18.98], [0.0, 1.55, 18.98], [0.0, 6.78, 19.09], [2.94, 1.69, 19.09], [1.47, 5.93, 20.13], [4.4, 5.93, 20.13], [0.0, 8.47, 20.13], [4.4, 0.85, 20.13], [1.47, 0.85, 20.13], [2.94, 3.39, 20.13], [2.94, 5.08, 21.17], [0.0, 0.0, 21.17], [4.53, 7.55, 21.27], [1.34, 7.55, 21.27], [0.0, 5.23, 21.27], [1.6, 2.47, 21.27], [4.27, 2.47, 21.27], [2.94, 0.15, 21.27], [2.94, 8.47, 21.95], [0.0, 3.39, 21.93], [5.86, 6.77, 22.55], [2.93, 1.69, 22.49], [0.03, 10.1, 23.13], [3.0, 5.08, 23.13], [1.36, 5.97, 23.78], [4.58, 6.0, 23.87], [0.06, 8.27, 23.84], [4.29, 0.9, 23.67], [1.62, 0.87, 23.72], [2.94, 3.23, 23.74], [3.0, 8.39, 23.92], [0.02, 3.41, 23.88], [4.47, 7.63, 25.09], [1.55, 7.51, 24.9], [3.07, -0.02, 24.83], [1.49, 2.46, 24.89], [4.41, 2.51, 24.85], [0.06, 5.05, 24.99], [0.16, 6.82, 26.07], [2.96, 1.61, 25.81], [4.37, 9.33, 25.91], [2.92, 6.83, 26.16], [4.58, 4.08, 26.06], [1.34, 4.06, 26.1], [-0.01, 1.72, 25.94], [4.85, 0.38, 27.24], [2.96, 4.95, 26.74], [5.79, 3.12, 27.24], [4.39, 2.04, 28.05], [5.08, 2.7, 48.94], [0.49, 9.6, 48.89], [3.41, 9.24, 48.89], [4.74, 0.47, 47.56], [1.83, 3.12, 47.58], [0.31, 1.83, 46.3], [3.22, 1.74, 46.33], [4.67, 3.05, 45.09], [1.74, 0.51, 45.08], [0.26, 9.4, 43.85], [3.2, 9.4, 43.85], [4.66, 0.5, 42.61], [1.73, 3.05, 42.6], [0.26, 1.77, 41.36], [3.2, 1.78, 41.36], [4.66, 3.05, 40.12], [1.73, 0.51, 40.12], [0.26, 9.4, 38.88], [3.2, 9.4, 38.88], [4.66, 0.5, 37.64], [1.73, 3.05, 37.63], [0.26, 1.77, 36.39], [3.2, 1.78, 36.39], [4.66, 3.05, 35.15], [1.73, 0.51, 35.14], [0.26, 9.4, 33.9], [3.2, 9.4, 33.91], [4.67, 0.45, 32.65], [1.74, 2.95, 32.72], [0.33, 1.66, 31.46], [3.23, 1.76, 31.44], [4.85, 3.16, 30.45], [1.78, 0.41, 30.04], [0.3, 9.32, 28.71], [3.17, 9.28, 28.68], [2.52, 2.71, 28.66], [5.08, 7.78, 48.94], [0.49, 4.51, 48.89], [3.41, 4.16, 48.89], [4.74, 5.55, 47.56], [1.83, 8.21, 47.58], [0.31, 6.91, 46.3], [3.22, 6.82, 46.33], [4.67, 8.14, 45.09], [1.74, 5.59, 45.08], [0.26, 4.31, 43.85], [3.2, 4.32, 43.85], [4.66, 5.59, 42.61], [1.73, 8.13, 42.6], [0.26, 6.86, 41.36], [3.2, 6.86, 41.36], [4.66, 8.13, 40.12], [1.73, 5.59, 40.12], [0.26, 4.31, 38.88], [3.2, 4.32, 38.88], [4.66, 5.59, 37.64], [1.73, 8.13, 37.63], [0.26, 6.86, 36.39], [3.2, 6.86, 36.39], [4.66, 8.13, 35.15], [1.73, 5.59, 35.14], [0.26, 4.31, 33.9], [3.2, 4.32, 33.91], [4.67, 5.61, 32.63], [1.73, 8.18, 32.66], [0.27, 6.91, 31.39], [3.25, 6.99, 31.43], [4.68, 8.17, 30.07], [1.85, 5.72, 30.19], [0.68, 4.01, 29.22], [3.54, 4.72, 29.04], [1.68, 7.95, 27.53]], "largest_force_eV_per_A": 0.055}, "notes_on_the_results": {"warnings": ["Alone, the slab of CoCr₂O₄ has states deep in its gap, as a face that isn't fully reconstructed does. Its bare levels, the dipole and the work may therefore be far from a real surface's, and so may the line-up where the crystals hardly bond.", "PtS's bare levels, and so the dipole, are those of its partly filled plane, and may be far from a real surface's. So may the line-up, where the crystals hardly bond.", "The joined cell has rearranged, moving an atom of Co in CoCr₂O₄ by 1.2 Å and an atom of Pt in PtS by 1.3 Å, and another search could end elsewhere.", "Alone, the slab of CoCr₂O₄ has rearranged, moving an atom of Co by 1.4 Å, much as in the joined cell. Its bare levels are that slab's, and the work is measured against it.", "Alone, the slab of PtS has rearranged, moving an atom of Pt by 1.3 Å. Its bare levels are that slab's, and the work is measured against it."]}, "run_times": ["structure search with the learned potential PET-MAD and D3 (184 atoms): 635 s on 16 vCPUs (AMD EPYC).", "r²SCAN+rVV10 potentials and edges of a bulk crystal in our DFT code, 2 runs (4 to 14 atoms): 8 to 11 s each on 16 vCPUs (AMD EPYC, Intel Xeon).", "HSE06 band edges of a bulk crystal in our DFT code, 2 runs (4 to 14 atoms): 8 to 33 s each on 16 vCPUs (AMD EPYC, Intel Xeon).", "r²SCAN+rVV10 relaxation of a slab in our DFT code, 4 runs (184 atoms): 1,485 to 4,193 s each on 60 vCPUs (Intel Xeon).", "r²SCAN+rVV10 single point of a slab in our DFT code, 2 runs (184 atoms): 810 to 2,333 s each on 60 vCPUs (Intel Xeon).", "r²SCAN+rVV10 relaxation of a slab in our DFT code, 3 runs (72 to 112 atoms): 159 to 2,477 s each on 16 vCPUs (Intel Xeon).", "r²SCAN+rVV10 single point of a slab in our DFT code, 3 runs (72 to 112 atoms): 32 to 457 s each on 16 vCPUs (Intel Xeon)."]}